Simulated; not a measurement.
{"material": "amorphous Al₄₁Si₃₅La₂₄ oxynitride with 34% N", "family": "silicate, aluminate and oxynitride glasses", "design": {"Al": 41, "Mg": 0, "Sr": 0, "La": 24, "Y": 0, "Sc": 0, "Ta": 0, "Ti": 0, "nitrogen": 34}, "nominal_atomic_percent": {"Al": 16.86, "Si": 14.39, "La": 9.87, "O": 38.86, "N": 20.02}, "method": "One small cell of this glass, which a learned potential quenched from the melt. r²SCAN in the DFT code relaxed the atoms without spin, in a cell whose volume the potential had set, and HSE06 was run on the result. A gap lies between a cell's highest filled and lowest empty levels at Γ, so tail and defect states count. The formation energy is from the elements' crystals and O₂ and N₂ molecules, with no correction. The quench is many orders of magnitude faster than any real melt's, and the glass has no hydrogen or pores, so a deposited film may be denser or lighter. This composition may crystallise, unmix or lose nitrogen when it is really melted.", "check_against_measurements": "None of these values has been checked against measurements.", "atoms_in_the_cell": {"Al": 12, "La": 8, "N": 16, "O": 30, "Si": 12}, "shows_crystalline_order": false, "formation_energy_ev_per_atom": -2.553, "r2scan_gap_ev": 3.193, "hse06_gap_ev": 4.236, "relaxation": {"converged": true, "steps": 13, "energy_change_ev": -0.177, "largest_force_left_ev_per_angstrom": 0.019}, "structure_from_the_learned_potential": {"cubic_cell_side_angstrom": 10.122, "positions_angstrom": {"Al": [[1.145, 0.85, 1.968], [4.832, 8.178, 3.204], [0.491, 7.901, 2.995], [1.32, 1.414, 5.207], [3.308, 8.529, 7.874], [0.037, 5.495, 2.162], [0.754, 3.311, 0.085], [6.867, 8.924, 0.279], [9.791, 3.116, 4.045], [4.944, 7.375, 6.199], [6.252, 1.693, 1.044], [8.835, 1.028, 9.975]], "La": [[5.766, 3.341, 3.807], [7.932, 4.858, 9.283], [7.697, 9.984, 3.732], [9.263, 6.172, 5.54], [0.337, 8.412, 9.407], [3.294, 4.914, 8.714], [5.804, 0.934, 7.906], [2.653, 5.309, 4.496]], "N": [[9.363, 0.123, 8.473], [3.697, 8.355, 1.735], [5.477, 0.086, 0.493], [5.012, 3.118, 1.251], [6.656, 5.227, 2.093], [2.952, 1.047, 1.513], [4.842, 1.626, 5.616], [9.037, 6.826, 2.788], [0.898, 7.635, 4.739], [10.004, 2.854, 5.873], [2.304, 2.819, 6.042], [2.538, 10.088, 5.028], [0.09, 0.078, 5.679], [0.936, 3.706, 8.499], [7.741, 1.319, 6.389], [4.609, 9.19, 6.687]], "O": [[6.56, 7.973, 2.741], [0.156, 1.72, 0.686], [1.569, 6.573, 2.17], [0.605, 1.749, 3.451], [6.595, 6.882, 6.593], [5.189, 9.666, 4.077], [3.83, 6.839, 7.478], [2.274, 6.906, 9.842], [9.77, 4.548, 0.784], [0.622, 9.289, 1.955], [1.116, 5.234, 6.339], [7.536, 7.241, 0.499], [6.762, 8.74, 8.621], [2.333, 3.588, 0.787], [5.615, 5.098, 9.608], [4.427, 7.047, 4.523], [8.074, 3.406, 4.509], [8.155, 8.853, 6.348], [4.492, 4.316, 5.715], [1.631, 8.554, 7.265], [3.332, 3.331, 3.224], [7.936, 4.137, 7.074], [8.203, 9.878, 0.922], [8.8, 6.977, 8.042], [0.384, 4.608, 3.609], [4.323, 2.847, 7.942], [3.133, 9.434, 9.405], [3.955, 5.686, 1.403], [7.456, 2.178, 9.894], [6.908, 1.597, 2.69]], "Si": [[3.968, 2.868, 6.331], [5.366, 4.822, 1.07], [7.525, 7.866, 7.503], [7.465, 6.732, 2.077], [8.322, 2.88, 6.134], [1.329, 9.002, 5.653], [3.381, 2.714, 1.705], [4.21, 0.067, 5.323], [1.03, 3.645, 6.864], [2.918, 6.955, 1.205], [3.816, 9.838, 0.766], [8.983, 0.189, 6.834]]}}, "structure_relaxed_by_dft": {"cubic_cell_side_angstrom": 10.122, "positions_angstrom": {"Al": [[1.174, 0.849, 1.976], [4.844, 8.163, 3.252], [0.519, 7.907, 2.972], [1.333, 1.436, 5.196], [3.296, 8.539, 7.9], [0.061, 5.488, 2.137], [0.77, 3.288, 0.064], [6.868, 8.943, 0.225], [9.763, 3.119, 4.039], [4.918, 7.397, 6.224], [6.276, 1.697, 1.042], [8.85, 1.026, 9.964]], "La": [[5.739, 3.337, 3.828], [7.985, 4.816, 9.218], [7.657, 9.982, 3.796], [9.32, 6.185, 5.52], [0.331, 8.48, 9.423], [3.307, 4.918, 8.755], [5.778, 0.959, 7.9], [2.641, 5.288, 4.505]], "N": [[9.384, 0.136, 8.455], [3.753, 8.333, 1.746], [5.495, 0.092, 0.489], [5.041, 3.106, 1.295], [6.66, 5.224, 2.15], [2.982, 1.042, 1.543], [4.82, 1.654, 5.607], [9.073, 6.858, 2.673], [0.852, 7.677, 4.739], [9.97, 2.896, 5.864], [2.291, 2.826, 6.061], [2.531, 10.103, 4.99], [0.091, 0.119, 5.671], [0.828, 3.749, 8.493], [7.737, 1.28, 6.373], [4.57, 9.211, 6.687]], "O": [[6.597, 7.918, 2.918], [0.189, 1.691, 0.671], [1.618, 6.548, 2.22], [0.592, 1.763, 3.437], [6.58, 6.905, 6.573], [5.185, 9.673, 4.087], [3.839, 6.855, 7.53], [2.254, 6.896, 9.883], [9.789, 4.515, 0.786], [0.701, 9.28, 1.927], [1.146, 5.249, 6.354], [7.365, 7.257, 0.533], [6.762, 8.774, 8.574], [2.368, 3.558, 0.716], [5.689, 5.017, 9.616], [4.375, 7.049, 4.552], [8.032, 3.332, 4.483], [8.207, 8.824, 6.338], [4.468, 4.332, 5.714], [1.633, 8.585, 7.252], [3.287, 3.363, 3.194], [7.814, 4.063, 7.053], [8.261, 9.825, 0.853], [8.757, 6.958, 8.064], [0.332, 4.634, 3.623], [4.307, 2.874, 7.945], [3.136, 9.435, 9.434], [3.99, 5.666, 1.351], [7.482, 2.176, 9.891], [6.947, 1.576, 2.679]], "Si": [[3.951, 2.889, 6.341], [5.42, 4.806, 1.081], [7.515, 7.865, 7.482], [7.446, 6.741, 2.094], [8.294, 2.85, 6.112], [1.327, 9.042, 5.652], [3.395, 2.717, 1.691], [4.193, 0.092, 5.321], [1.005, 3.646, 6.862], [2.948, 6.94, 1.218], [3.839, 9.831, 0.785], [8.991, 0.183, 6.82]]}}, "run_times": ["a learned potential's quench at 7 K/ps in LAMMPS, 4 melts to a run, 4 runs (399 to 401 atoms): 3,296 to 3,899 s each on 4 vCPUs (AMD EPYC, Intel Xeon).", "a learned potential's quench of 6 small cells in LAMMPS (80 atoms): 234 s on 4 vCPUs (AMD EPYC).", "r²SCAN relaxation, 6 runs (78 to 80 atoms): 48 to 81 s each on 16 vCPUs (AMD EPYC, Intel Xeon).", "r²SCAN single point, 6 runs (78 to 80 atoms): 6 to 11 s each on 16 vCPUs (AMD EPYC, Intel Xeon).", "HSE06 single point, 6 runs (78 to 80 atoms): 14 to 23 s each on 16 vCPUs (AMD EPYC)."]}